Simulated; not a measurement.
{"series": "Selective deposition: each precursor on a layer of thiophene on bare Ru(0001)", "what_changes": "the precursor", "about": "These values are gathered from the members' own records, and the series may have further members that aren't given here. A pair of members is compared in the methods that have both. The methods disagree on it if two put it in opposite orders, each by more than any stated margin, and it's otherwise too close to tell if one is within that margin. Signs are counted likewise. A percentage is null where the mean size is within the margin. Agreement between methods doesn't show that they're right.", "quantities": [{"quantity": "the whole precursor's adsorption energy on the full layer, in eV", "methods_and_checks": ["Plane-wave PAW DFT on slabs in the DFT code. Learned potentials proposed the structures, r²SCAN+rVV10 converged them, and any other method is a single point on those. Energies have no zero-point terms. Each member has the fastest of its searched reactions, by transition-state theory at 250 °C and 10 Pa, so the sort can change along the series. A product can fall back until its by-product leaves, or until a further step uses it up, which is assumed to take a second. An H atom that splits off an arriving molecule on a metal is assumed not to return. The layer is one packing in a small periodic cell, on an ideal slab, and a missing molecule repeats in every cell. A real layer has a range of gaps, and boundaries and dirt, and can spread aside to make room. A co-reactant can also change it, as by hydrolysing a silane's remaining ligands. So these numbers don't say whether a real film grows. No barrier in a layer has been checked against a measurement. Forty cases on layers were searched again, from another seed and with twice the effort. In r²SCAN+rVV10, 76 bound states moved by 0.06 eV on average (5% of the binding), and three were lower by 0.2 to 0.9 eV. 126 reactions' tops moved by 0.15 eV (13% of their mean distance from the gas's level): 12 were lower by 0.2 to 1.3 eV, and 14 higher by 0.2 to 1.0. So the fastest rate at 250 °C moved over a hundredfold on 17 of 75 faces. Both searches share their potentials and their rules for sites, and can miss the same path. These are calculated steps on ideal slabs, and no forecast of whether or where a film grows, even where the methods agree. A rule that we built on such steps called 22 of 50 published cases of selective deposition rightly (44%), where always saying “no selectivity” gets 25."], "members": [{"member": "Hf(NMe₂)₄ [tetrakis(dimethylamido)hafnium]", "r²SCAN+rVV10": -1.03, "rev-vdW-DF2": -0.8, "optB88-vdW": -1.09}, {"member": "HfCl₄ [hafnium tetrachloride]", "r²SCAN+rVV10": -1.11, "rev-vdW-DF2": -0.83, "optB88-vdW": -0.96}, {"member": "HfCp(NMe₂)₃ [(cyclopentadienyl)tris(dimethylamido)hafnium]", "r²SCAN+rVV10": -1.0, "rev-vdW-DF2": -0.84, "optB88-vdW": -1.11}, {"member": "Ru(EtCp)₂ [bis(ethylcyclopentadienyl)ruthenium]", "r²SCAN+rVV10": -1.03, "rev-vdW-DF2": -0.88, "optB88-vdW": -1.14}, {"member": "Ru(tmm)(CO)₃ [tricarbonyl(trimethylenemethane)ruthenium]", "r²SCAN+rVV10": -0.86, "rev-vdW-DF2": -0.7, "optB88-vdW": -0.9}, {"member": "RuO₄ [ruthenium tetroxide]", "r²SCAN+rVV10": -3.0, "rev-vdW-DF2": -2.57, "optB88-vdW": -2.71}], "agreement": {"margin": 0.1, "all methods": {"on_each_member's_sign": {"agree": 6, "disagree": 0}, "on_each_pair's_order": {"agree": 7, "disagree": 1, "too_close_to_tell": 7}}, "rev-vdW-DF2 against r²SCAN+rVV10": {"on_each_member's_sign": {"agree": 6, "disagree": 0}, "on_each_pair's_order": {"agree": 8, "disagree": 0, "too_close_to_tell": 7}, "mean_difference": 0.235, "mean_absolute_difference_as_percent_of_the_mean_size": 17.6, "mean_absolute_difference_in_changes_between_members_as_percent_of_their_mean_size": 16.6}, "optB88-vdW against r²SCAN+rVV10": {"on_each_member's_sign": {"agree": 6, "disagree": 0}, "on_each_pair's_order": {"agree": 8, "disagree": 1, "too_close_to_tell": 6}, "mean_difference": 0.02, "mean_absolute_difference_as_percent_of_the_mean_size": 9.5, "mean_absolute_difference_in_changes_between_members_as_percent_of_their_mean_size": 25.4}}}, {"quantity": "the energy of the fastest reaction's top on the full layer, from the reactants, in eV", "methods_and_checks": ["Plane-wave PAW DFT on slabs in the DFT code. Learned potentials proposed the structures, r²SCAN+rVV10 converged them, and any other method is a single point on those. Energies have no zero-point terms. Each member has the fastest of its searched reactions, by transition-state theory at 250 °C and 10 Pa, so the sort can change along the series. A product can fall back until its by-product leaves, or until a further step uses it up, which is assumed to take a second. An H atom that splits off an arriving molecule on a metal is assumed not to return. The layer is one packing in a small periodic cell, on an ideal slab, and a missing molecule repeats in every cell. A real layer has a range of gaps, and boundaries and dirt, and can spread aside to make room. A co-reactant can also change it, as by hydrolysing a silane's remaining ligands. So these numbers don't say whether a real film grows. No barrier in a layer has been checked against a measurement. Forty cases on layers were searched again, from another seed and with twice the effort. In r²SCAN+rVV10, 76 bound states moved by 0.06 eV on average (5% of the binding), and three were lower by 0.2 to 0.9 eV. 126 reactions' tops moved by 0.15 eV (13% of their mean distance from the gas's level): 12 were lower by 0.2 to 1.3 eV, and 14 higher by 0.2 to 1.0. So the fastest rate at 250 °C moved over a hundredfold on 17 of 75 faces. Both searches share their potentials and their rules for sites, and can miss the same path. These are calculated steps on ideal slabs, and no forecast of whether or where a film grows, even where the methods agree. A rule that we built on such steps called 22 of 50 published cases of selective deposition rightly (44%), where always saying “no selectivity” gets 25."], "members": [{"member": "Hf(NMe₂)₄ [tetrakis(dimethylamido)hafnium]", "note": "Hf(NMe₂)₄ → C₈H₂₃HfN₄* + H*, by C–H scission.", "r²SCAN+rVV10": -0.55, "rev-vdW-DF2": -0.3, "optB88-vdW": -0.51}, {"member": "HfCl₄ [hafnium tetrachloride]", "note": "HfCl₄ → HfCl₃* + Cl*.", "r²SCAN+rVV10": -0.99, "rev-vdW-DF2": -0.68, "optB88-vdW": -0.66}, {"member": "HfCp(NMe₂)₃ [(cyclopentadienyl)tris(dimethylamido)hafnium]", "note": "HfCp(NMe₂)₃ → C₁₁H₂₂HfN₃* + H*, by C–H scission.", "r²SCAN+rVV10": -0.29, "rev-vdW-DF2": -0.06, "optB88-vdW": -0.22}, {"member": "Ru(EtCp)₂ [bis(ethylcyclopentadienyl)ruthenium]", "note": "Ru(EtCp)₂ → C₁₄H₁₇Ru* + H*, by C–H scission.", "r²SCAN+rVV10": 0.0, "rev-vdW-DF2": 0.22, "optB88-vdW": 0.12}, {"member": "Ru(tmm)(CO)₃ [tricarbonyl(trimethylenemethane)ruthenium]", "note": "Ru(tmm)(CO)₃ → Ru(tmm)(CO)₂* + CO*.", "r²SCAN+rVV10": -0.27, "rev-vdW-DF2": 0.02, "optB88-vdW": -0.13}, {"member": "RuO₄ [ruthenium tetroxide]", "note": "RuO₄ → RuO₃* + O*, where the product has changes beyond this equation (1 more O parted from the Ru). Somewhere on its path other bonds changed too, or an inhibitor was pushed up.", "r²SCAN+rVV10": -2.63, "rev-vdW-DF2": -2.1, "optB88-vdW": -2.22}], "agreement": {"margin": 0.1, "all methods": {"on_each_member's_sign": {"agree": 3, "disagree": 0, "too_close_to_tell": 3}, "on_each_pair's_order": {"agree": 14, "disagree": 0, "too_close_to_tell": 1}}, "rev-vdW-DF2 against r²SCAN+rVV10": {"on_each_member's_sign": {"agree": 3, "disagree": 0, "too_close_to_tell": 3}, "on_each_pair's_order": {"agree": 14, "disagree": 0, "too_close_to_tell": 1}, "mean_difference": 0.305, "mean_absolute_difference_as_percent_of_the_mean_size": 38.7, "mean_absolute_difference_in_changes_between_members_as_percent_of_their_mean_size": 11.8}, "optB88-vdW against r²SCAN+rVV10": {"on_each_member's_sign": {"agree": 5, "disagree": 0, "too_close_to_tell": 1}, "on_each_pair's_order": {"agree": 14, "disagree": 0, "too_close_to_tell": 1}, "mean_difference": 0.185, "mean_absolute_difference_as_percent_of_the_mean_size": 23.5, "mean_absolute_difference_in_changes_between_members_as_percent_of_their_mean_size": 17.0}}}, {"quantity": "the whole precursor's adsorption energy on the layer with one molecule missing, in eV", "methods_and_checks": ["Plane-wave PAW DFT on slabs in the DFT code. Learned potentials proposed the structures, r²SCAN+rVV10 converged them, and any other method is a single point on those. Energies have no zero-point terms. Each member has the fastest of its searched reactions, by transition-state theory at 250 °C and 10 Pa, so the sort can change along the series. A product can fall back until its by-product leaves, or until a further step uses it up, which is assumed to take a second. An H atom that splits off an arriving molecule on a metal is assumed not to return. The layer is one packing in a small periodic cell, on an ideal slab, and a missing molecule repeats in every cell. A real layer has a range of gaps, and boundaries and dirt, and can spread aside to make room. A co-reactant can also change it, as by hydrolysing a silane's remaining ligands. So these numbers don't say whether a real film grows. No barrier in a layer has been checked against a measurement. Forty cases on layers were searched again, from another seed and with twice the effort. In r²SCAN+rVV10, 76 bound states moved by 0.06 eV on average (5% of the binding), and three were lower by 0.2 to 0.9 eV. 126 reactions' tops moved by 0.15 eV (13% of their mean distance from the gas's level): 12 were lower by 0.2 to 1.3 eV, and 14 higher by 0.2 to 1.0. So the fastest rate at 250 °C moved over a hundredfold on 17 of 75 faces. Both searches share their potentials and their rules for sites, and can miss the same path. These are calculated steps on ideal slabs, and no forecast of whether or where a film grows, even where the methods agree. A rule that we built on such steps called 22 of 50 published cases of selective deposition rightly (44%), where always saying “no selectivity” gets 25."], "members": [{"member": "Hf(NMe₂)₄ [tetrakis(dimethylamido)hafnium]", "r²SCAN+rVV10": -1.67, "rev-vdW-DF2": -1.18, "optB88-vdW": -1.35}, {"member": "HfCl₄ [hafnium tetrachloride]", "r²SCAN+rVV10": -1.83, "rev-vdW-DF2": -1.43, "optB88-vdW": -1.41}, {"member": "HfCp(NMe₂)₃ [(cyclopentadienyl)tris(dimethylamido)hafnium]", "r²SCAN+rVV10": -1.26, "rev-vdW-DF2": -0.97, "optB88-vdW": -1.22}, {"member": "Ru(EtCp)₂ [bis(ethylcyclopentadienyl)ruthenium]", "r²SCAN+rVV10": -1.21, "rev-vdW-DF2": -1.02, "optB88-vdW": -1.29}, {"member": "Ru(tmm)(CO)₃ [tricarbonyl(trimethylenemethane)ruthenium]", "note": "It binds more strongly beyond a barrier to its entry.", "r²SCAN+rVV10": -0.85, "rev-vdW-DF2": -0.67, "optB88-vdW": -0.85}, {"member": "RuO₄ [ruthenium tetroxide]", "r²SCAN+rVV10": -3.97, "rev-vdW-DF2": -3.32, "optB88-vdW": -3.4}], "agreement": {"margin": 0.1, "all methods": {"on_each_member's_sign": {"agree": 6, "disagree": 0}, "on_each_pair's_order": {"agree": 12, "disagree": 0, "too_close_to_tell": 3}}, "rev-vdW-DF2 against r²SCAN+rVV10": {"on_each_member's_sign": {"agree": 6, "disagree": 0}, "on_each_pair's_order": {"agree": 14, "disagree": 0, "too_close_to_tell": 1}, "mean_difference": 0.367, "mean_absolute_difference_as_percent_of_the_mean_size": 20.4, "mean_absolute_difference_in_changes_between_members_as_percent_of_their_mean_size": 18.8}, "optB88-vdW against r²SCAN+rVV10": {"on_each_member's_sign": {"agree": 6, "disagree": 0}, "on_each_pair's_order": {"agree": 12, "disagree": 0, "too_close_to_tell": 3}, "mean_difference": 0.212, "mean_absolute_difference_as_percent_of_the_mean_size": 13.3, "mean_absolute_difference_in_changes_between_members_as_percent_of_their_mean_size": 26.8}}}, {"quantity": "the energy of the fastest reaction's top on the layer with one molecule missing, from the reactants, in eV", "methods_and_checks": ["Plane-wave PAW DFT on slabs in the DFT code. Learned potentials proposed the structures, r²SCAN+rVV10 converged them, and any other method is a single point on those. Energies have no zero-point terms. Each member has the fastest of its searched reactions, by transition-state theory at 250 °C and 10 Pa, so the sort can change along the series. A product can fall back until its by-product leaves, or until a further step uses it up, which is assumed to take a second. An H atom that splits off an arriving molecule on a metal is assumed not to return. The layer is one packing in a small periodic cell, on an ideal slab, and a missing molecule repeats in every cell. A real layer has a range of gaps, and boundaries and dirt, and can spread aside to make room. A co-reactant can also change it, as by hydrolysing a silane's remaining ligands. So these numbers don't say whether a real film grows. No barrier in a layer has been checked against a measurement. Forty cases on layers were searched again, from another seed and with twice the effort. In r²SCAN+rVV10, 76 bound states moved by 0.06 eV on average (5% of the binding), and three were lower by 0.2 to 0.9 eV. 126 reactions' tops moved by 0.15 eV (13% of their mean distance from the gas's level): 12 were lower by 0.2 to 1.3 eV, and 14 higher by 0.2 to 1.0. So the fastest rate at 250 °C moved over a hundredfold on 17 of 75 faces. Both searches share their potentials and their rules for sites, and can miss the same path. These are calculated steps on ideal slabs, and no forecast of whether or where a film grows, even where the methods agree. A rule that we built on such steps called 22 of 50 published cases of selective deposition rightly (44%), where always saying “no selectivity” gets 25."], "members": [{"member": "Hf(NMe₂)₄ [tetrakis(dimethylamido)hafnium]", "note": "Hf(NMe₂)₄ → C₈H₂₃HfN₄* + H*, by C–H scission.", "r²SCAN+rVV10": -1.24, "rev-vdW-DF2": -0.76, "optB88-vdW": -0.82}, {"member": "HfCl₄ [hafnium tetrachloride]", "note": "HfCl₄ → its products* (Hf–Cl parted). It's taken to have no barrier, which DFT didn't test."}, {"member": "HfCp(NMe₂)₃ [(cyclopentadienyl)tris(dimethylamido)hafnium]", "note": "HfCp(NMe₂)₃ → C₁₁H₂₂HfN₃* + H*, by C–H scission.", "r²SCAN+rVV10": -0.9, "rev-vdW-DF2": -0.57, "optB88-vdW": -0.74}, {"member": "Ru(EtCp)₂ [bis(ethylcyclopentadienyl)ruthenium]", "note": "Ru(EtCp)₂ → C₁₄H₁₇Ru* + H*, by C–H scission.", "r²SCAN+rVV10": -0.41, "rev-vdW-DF2": -0.14, "optB88-vdW": -0.26}, {"member": "Ru(tmm)(CO)₃ [tricarbonyl(trimethylenemethane)ruthenium]", "note": "Ru(tmm)(CO)₃ → C₇H₅O₃Ru* + H*, by C–H scission. Its top is a constrained structure, and no saddle.", "r²SCAN+rVV10": -0.59, "rev-vdW-DF2": -0.28, "optB88-vdW": -0.35}, {"member": "RuO₄ [ruthenium tetroxide]", "note": "RuO₄ → its products* (Ru–O parted). It's taken to have no barrier, which DFT didn't test."}], "agreement": {"margin": 0.1, "all methods": {"on_each_member's_sign": {"agree": 4, "disagree": 0}, "on_each_pair's_order": {"agree": 4, "disagree": 0, "too_close_to_tell": 2}}, "rev-vdW-DF2 against r²SCAN+rVV10": {"on_each_member's_sign": {"agree": 4, "disagree": 0}, "on_each_pair's_order": {"agree": 6, "disagree": 0}, "mean_difference": 0.347, "mean_absolute_difference_as_percent_of_the_mean_size": 44.3, "mean_absolute_difference_in_changes_between_members_as_percent_of_their_mean_size": 23.2}, "optB88-vdW against r²SCAN+rVV10": {"on_each_member's_sign": {"agree": 4, "disagree": 0}, "on_each_pair's_order": {"agree": 4, "disagree": 0, "too_close_to_tell": 2}, "mean_difference": 0.242, "mean_absolute_difference_as_percent_of_the_mean_size": 30.9, "mean_absolute_difference_in_changes_between_members_as_percent_of_their_mean_size": 31.8}}}]}